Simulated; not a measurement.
{"material": "I-42m Zr₃GeO₈(001) on C2/c BiVO₄(010)", "family": "junctions of semiconductors and insulators", "design": {"substrate": "BiVO4", "film": "Zr3GeO8", "fit": 1}, "method": "One abrupt interface between two stoichiometric slabs in vacuum, at 0 K, with the film strained to the substrate. Indices are on the axes of each space group's standard setting. Each crystal was relaxed beforehand in r²SCAN+rVV10 in VASP. The learned potential PET-MAD ranked its faces and endings, and with D3 chose the arrangement, and but for magnetic metals and some other magnets set the film's thinning and inner displacements and each slab's far face, which DFT holds as they are. r²SCAN+rVV10 in our DFT code (PAW, 480 eV, dipole correction) relaxed up to 6 Å on each side of the interface, and the same atoms of each slab alone, for up to three pairs of endings. The values are those of the pair with the highest work of separation less the cost of its two cuts, which is the potential's less what the bare slabs gain in DFT. Band edges are those of the unstrained bulk crystals in HSE06, plus any spin–orbit shift from r²SCAN in VASP, lined up by the atoms' potentials in each slab's middle, and followed to the interface along any field there.", "check_against_measurements": {"summary": "The valence offsets were compared with published measurements on 103 pairs, whatever face was measured, and the conduction offsets on 40, many of them derived from measured gaps. They were 0.91 and 0.93 eV off (root mean square). Half of the valence offsets were within 0.38 eV, but 19 missed by over 1 eV, and the worst by 3.9 eV. Sorted afterwards, those with a face that is said to be made neutral by a partly filled plane, or with a warning of a field, did no better than predicting no change, and those with a gap of over 6 eV were about 1.2 eV off. The work and the dipole are unchecked. About a fifth of the library was added after this comparison: most of its magnets, ordered alloys and semimetals, every crystal of over 24 atoms, and those with Pr, Nd or a noble gas.", "properties": {"valence offset": {"bar": "missed, with a mean error in a change of 0.92 eV, against a bar of 0.35 and 1.76 for predicting no change", "least_change_taken_as_resolved": "0.95 eV"}, "conduction offset": {"bar": "missed, with a mean error in a change of 0.70 eV, against a bar of 0.35 and 1.42 for predicting no change", "least_change_taken_as_resolved": "0.95 eV"}}}, "warnings": ["Nothing tests how far the two crystals would react in time, or whether this interface could be grown. Other faces, endings or oxygen contents can give very different values."], "caution": "Some of these results are doubtful; see the notes after them.", "substrate": {"formula": "BiVO4", "space_group": "C2/c", "lattice_lengths_A": [7.231, 11.564, 5.11], "face": "(010)", "cells_in_the_ending": 1, "outer_planes_before_relaxing": "O₂, BiV at 0.9 Å, O₂ at 1.8 Å, O₂ at 2.9 Å", "on_the_relaxed_bare_face": "each element's outermost atom lies at a depth of 0.0 Å for O, 1.0 Å for V and 1.0 Å for Bi", "hse06_gap_eV": 3.14, "r2scan_rvv10_gap_without_spin_orbit_coupling_eV": 2.34, "spin_orbit_coupling_included": true, "bare_ionisation_energy_eV": 7.9, "bare_electron_affinity_eV": 4.77}, "film": {"formula": "Zr3GeO8", "space_group": "I-42m", "lattice_lengths_A": [5.009, 5.009, 10.454], "face": "(001)", "cells_in_the_ending": 1, "outer_planes_before_relaxing": "O₂, ZrGe at 0.9 Å, O₂ at 1.9 Å, O₂ at 2.6 Å", "on_the_relaxed_bare_face": "each element's outermost atom lies at a depth of 0.0 Å for O, 0.7 Å for Ge and 0.9 Å for Zr", "note": "The lattice lengths are the unstrained crystal's, and the bare levels the strained film's.", "hse06_gap_eV": 5.72, "r2scan_rvv10_gap_without_spin_orbit_coupling_eV": 4.58, "spin_orbit_coupling_included": true, "bare_ionisation_energy_eV": 8.66, "bare_electron_affinity_eV": 2.95}, "fit": "1 cell of Zr₃GeO₈(001) on 1 of BiVO₄(010), with [100] along [001], in 26.2 Å² and 96 atoms; the film is strained by +2.2% and +2.0% in the plane and −1.1% along its normal", "values": {"valence_offset_eV": -0.91, "conduction_offset_eV": 1.67, "work_of_separation_J_per_m2": 2.11, "shortest_distance_across_A": 2.21, "interface_dipole_eV": -0.15, "alignment": "straddling (type I), with the lower conduction edge in BiVO₄ and the higher valence edge in BiVO₄"}, "standard_errors": {"work_of_separation_J_per_m2": 0.02, "valence_offset_eV": 0.04, "conduction_offset_eV": 0.04, "interface_dipole_eV": 0.04, "shortest_distance_across_A": 0.03}, "definitions": {"valence_offset_eV": "The film's valence edge less the substrate's.", "conduction_offset_eV": "The film's conduction edge less the substrate's.", "work_of_separation_J_per_m2": "The energy to part the interface into two relaxed slabs, with the film still strained.", "shortest_distance_across_A": "The shortest distance between an atom of the substrate and one of the film.", "interface_dipole_eV": "How far joining raises the film's levels against the substrate's, from where a common vacuum level puts them.", "standard_errors": "Rough allowances for tied endings, a field in a slab, charge in r²SCAN's bands or a semimetal's gap on the k-mesh. They aren't statistical, and leave out the method's own error."}, "search": ["the learned potential PET-MAD, with D3's dispersion, relaxed 64 placings of 4 pairs of endings, and has a work of separation of 2.05 J/m² for this one", "BiVO₄ ends, before relaxing and in one cell of its face, in O₂, BiV at 0.9 Å, O₂ at 1.8 Å, O₂ at 2.9 Å", "Zr₃GeO₈ ends, before relaxing and in one cell of its face, in O₂, ZrGe at 0.9 Å, O₂ at 1.9 Å, O₂ at 2.6 Å"], "other_endings": ["in the same DFT with BiVO₄ ending in another arrangement of the same planes, which ranks 0.02 J/m² behind: valence offset −0.89 eV, conduction offset +1.68 eV, dipole −0.16 eV and work of separation 2.13 J/m², with a bare ionisation energy of 7.93 eV for BiVO₄ and Zr–O nearest across (its joined cell's furthest atom, of O, moved 0.26 Å)", "in the same DFT with Zr₃GeO₈ ending in O₂, Zr₂ at 1.0 Å, O₂ at 1.9 Å, O₂ at 2.6 Å, which ranks 0.05 J/m² behind: valence offset −0.99 eV, conduction offset +1.58 eV, dipole −0.08 eV and work of separation 2.07 J/m², with a bare ionisation energy of 8.82 eV for Zr₃GeO₈ and Zr–O nearest across (its joined cell's furthest atom, of O, moved 0.30 Å)", "another pair of endings ties with the first, in this ranking or in the potential's alone, so its values could have come first"], "bonding": "shortest distance across 2.21 Å (Zr–O, the film's atom first); contacts within 1.17 times their covalent radii and 0.7 Å of both atoms' shortest: Zr–O 7.6 per nm² at 2.21–2.22 Å, O–Bi 7.6 per nm² at 2.40 Å", "structure": {"cell_A": [[5.11, 0.0, 0.0], [0.002, 5.118, 0.0], [0.0, 0.0, 56.0]], "symbols": "O O Bi V O O O O V Bi O O O O Bi V O O O O V Bi O O O O Bi V O O O O V Bi O O O O Bi V O O O O V Bi O O O O Zr Zr O O O O Zr Ge O O O O Zr Zr O O O O Zr Ge O O O O Zr Zr O O O O Zr Ge O O O O Zr Zr O O O O Zr Ge O O", "substrate_atoms": 48, "positions_from_the_learned_potential_A": [[2.02, 1.14, 6.61], [0.52, 3.98, 6.61], [3.84, 2.56, 7.58], [1.28, 0.0, 7.55], [5.08, 0.83, 8.46], [2.61, 4.29, 8.44], [2.59, 1.8, 9.4], [5.09, 3.32, 9.39], [1.28, 2.56, 10.29], [3.84, 5.12, 10.29], [0.59, 1.33, 11.24], [1.96, 3.79, 11.23], [4.55, 3.83, 12.34], [3.12, 1.29, 12.34], [1.28, 0.0, 13.26], [3.83, 2.56, 13.26], [2.56, 3.28, 14.18], [5.11, 1.84, 14.18], [5.11, 4.39, 15.21], [2.56, 0.72, 15.21], [3.83, 5.12, 16.13], [1.28, 2.56, 16.14], [3.12, 3.85, 17.05], [4.55, 1.27, 17.05], [1.99, 1.27, 18.12], [0.57, 3.85, 18.12], [3.83, 2.56, 19.04], [1.28, 0.0, 19.04], [0.0, 0.72, 19.96], [2.56, 4.39, 19.96], [2.56, 1.84, 21.0], [0.0, 3.28, 21.0], [1.28, 2.56, 21.91], [3.83, 5.12, 21.92], [0.57, 1.29, 22.83], [1.99, 3.83, 22.83], [4.57, 3.86, 23.87], [3.1, 1.26, 23.86], [1.28, 5.11, 24.78], [3.83, 2.56, 24.76], [2.57, 3.24, 25.67], [5.09, 1.87, 25.67], [5.05, 4.48, 26.84], [2.63, 0.63, 26.84], [3.84, 5.11, 27.83], [1.28, 2.55, 27.76], [3.07, 3.73, 28.67], [4.6, 1.37, 28.68], [5.04, 1.27, 49.39], [2.64, 3.66, 49.39], [1.29, 2.46, 48.46], [3.84, 5.02, 48.47], [0.27, 4.0, 47.6], [2.3, 0.92, 47.6], [4.93, 1.38, 46.76], [2.74, 3.55, 46.77], [1.28, 5.02, 45.9], [3.84, 2.46, 45.87], [2.75, 1.36, 44.97], [4.93, 3.56, 44.97], [2.27, 4.02, 44.24], [0.29, 0.9, 44.24], [3.84, 5.02, 43.3], [1.28, 2.46, 43.3], [2.84, 1.47, 42.36], [4.83, 3.45, 42.36], [2.38, 3.95, 41.64], [0.18, 0.96, 41.64], [3.84, 2.46, 40.71], [1.28, 5.02, 40.72], [0.22, 3.92, 39.79], [2.35, 1.0, 39.79], [4.83, 1.47, 39.07], [2.85, 3.46, 39.07], [1.28, 2.46, 38.13], [3.84, 5.02, 38.13], [0.28, 4.03, 37.2], [2.28, 0.89, 37.2], [4.93, 1.4, 36.48], [2.74, 3.52, 36.48], [1.28, 5.02, 35.55], [3.84, 2.46, 35.55], [2.77, 1.37, 34.62], [4.92, 3.55, 34.63], [2.27, 4.04, 33.89], [0.29, 0.9, 33.89], [3.8, 5.08, 32.94], [1.24, 2.49, 33.0], [2.81, 1.57, 32.04], [4.85, 3.5, 32.04], [2.47, 4.1, 31.27], [0.11, 1.01, 31.29], [3.83, 2.55, 30.39], [1.28, 5.11, 30.39], [0.37, 3.86, 29.51], [2.19, 1.24, 29.51]], "relaxed_positions_A": [[2.02, 1.14, 6.61], [0.52, 3.98, 6.61], [3.84, 2.56, 7.58], [1.28, 0.0, 7.55], [5.08, 0.83, 8.46], [2.61, 4.29, 8.44], [2.59, 1.8, 9.4], [5.09, 3.32, 9.39], [1.28, 2.56, 10.29], [3.84, 5.12, 10.29], [0.59, 1.33, 11.24], [1.96, 3.79, 11.23], [4.55, 3.83, 12.34], [3.12, 1.29, 12.34], [1.28, 0.0, 13.26], [3.83, 2.56, 13.26], [2.56, 3.28, 14.18], [5.11, 1.84, 14.18], [5.11, 4.39, 15.21], [2.56, 0.72, 15.21], [3.83, 5.12, 16.13], [1.28, 2.56, 16.14], [3.12, 3.85, 17.05], [4.55, 1.27, 17.05], [1.99, 1.27, 18.12], [0.57, 3.85, 18.12], [3.83, 2.56, 19.04], [1.28, 0.0, 19.04], [0.0, 0.72, 19.96], [2.56, 4.39, 19.96], [2.56, 1.84, 21.0], [0.0, 3.28, 21.0], [1.28, 2.56, 21.91], [3.83, 5.12, 21.92], [0.57, 1.29, 22.83], [1.99, 3.83, 22.83], [4.57, 3.86, 23.87], [3.1, 1.26, 23.86], [1.28, 5.11, 24.78], [3.83, 2.56, 24.76], [2.57, 3.24, 25.68], [5.1, 1.87, 25.68], [5.04, 4.47, 26.85], [2.63, 0.64, 26.85], [3.84, 5.11, 27.85], [1.28, 2.55, 27.74], [3.06, 3.72, 28.67], [4.61, 1.37, 28.69], [5.03, 1.27, 49.39], [2.64, 3.66, 49.39], [1.29, 2.47, 48.45], [3.84, 5.03, 48.46], [0.27, 4.01, 47.6], [2.3, 0.92, 47.6], [4.93, 1.38, 46.76], [2.74, 3.55, 46.76], [1.28, 5.02, 45.9], [3.84, 2.47, 45.87], [2.75, 1.36, 44.97], [4.93, 3.57, 44.97], [2.27, 4.03, 44.23], [0.29, 0.91, 44.23], [3.84, 5.03, 43.29], [1.28, 2.47, 43.3], [2.84, 1.47, 42.36], [4.83, 3.45, 42.36], [2.38, 3.96, 41.64], [0.18, 0.97, 41.64], [3.84, 2.47, 40.71], [1.28, 5.02, 40.71], [0.22, 3.93, 39.78], [2.35, 1.01, 39.78], [4.83, 1.47, 39.06], [2.85, 3.46, 39.06], [1.28, 2.47, 38.13], [3.84, 5.03, 38.13], [0.28, 4.03, 37.19], [2.27, 0.89, 37.19], [4.93, 1.4, 36.47], [2.74, 3.53, 36.47], [1.28, 5.02, 35.54], [3.84, 2.47, 35.54], [2.76, 1.37, 34.62], [4.92, 3.55, 34.63], [2.27, 4.04, 33.89], [0.28, 0.91, 33.89], [3.8, 5.08, 32.94], [1.24, 2.49, 32.99], [2.82, 1.57, 32.05], [4.85, 3.51, 32.04], [2.46, 4.1, 31.28], [0.12, 1.01, 31.3], [3.83, 2.55, 30.39], [1.28, 5.11, 30.38], [0.35, 3.88, 29.51], [2.21, 1.23, 29.51]], "largest_force_eV_per_A": 0.064}, "notes_on_the_results": {"known_limit": "Our DFT code often warns that a k-mesh, which is shifted off Γ, lacks the crystal's symmetry. For 107 bulk crystals with that warning, the HSE06 gaps were within 0.1 eV of VASP's. Its effect on the slabs is untested. C2/c BiVO₄'s gap here, which adds spin–orbit shifts from r²SCAN in VASP to HSE06's edges at a set of k-points, is probably wider than HSE06's own. "}, "run_times": ["structure search with the learned potential PET-MAD and D3 (96 atoms): 282 s on 16 vCPUs (AMD EPYC).", "r²SCAN+rVV10 potentials and edges of a bulk crystal in our DFT code, 2 runs (12 atoms): 7 to 9 s each on 16 vCPUs (AMD EPYC, Intel Xeon).", "HSE06 band edges of a bulk crystal in our DFT code, 2 runs (12 atoms): 13 to 14 s each on 16 vCPUs (AMD EPYC).", "r²SCAN+rVV10 relaxation of a slab in our DFT code, 7 runs (48 to 96 atoms): 42 to 230 s each on 16 vCPUs (AMD EPYC).", "r²SCAN+rVV10 single point of a slab in our DFT code, 7 runs (48 to 96 atoms): 15 to 107 s each on 16 vCPUs (AMD EPYC)."]}